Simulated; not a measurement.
{"material": "Fd-3m La₂Hf₂O₇(110) on Pbcn Rh₂O₃(010)", "family": "junctions of semiconductors and insulators", "design": {"substrate": "Rh2O3", "film": "La2Hf2O7", "fit": 1}, "method": "One abrupt interface between two stoichiometric slabs in vacuum, at 0 K, with the film strained to the substrate. Indices are on the axes of each space group's standard setting. Each crystal was relaxed beforehand in r²SCAN+rVV10 in VASP. The learned potential PET-MAD ranked its faces and endings, and with D3 chose the arrangement, and but for magnetic metals and some other magnets set the film's thinning and inner displacements and each slab's far face, which DFT holds as they are. r²SCAN+rVV10 in our DFT code (PAW, 480 eV, dipole correction) relaxed up to 6 Å on each side of the interface, and the same atoms of each slab alone, for up to three pairs of endings. The values are those of the pair with the highest work of separation less the cost of its two cuts, which is the potential's less what the bare slabs gain in DFT. Band edges are those of the unstrained bulk crystals in HSE06, plus any spin–orbit shift from r²SCAN in VASP, lined up by the atoms' potentials in each slab's middle, and followed to the interface along any field there.", "check_against_measurements": {"summary": "The valence offsets were compared with published measurements on 103 pairs, whatever face was measured, and the conduction offsets on 40, many of them derived from measured gaps. They were 0.91 and 0.93 eV off (root mean square). Half of the valence offsets were within 0.38 eV, but 19 missed by over 1 eV, and the worst by 3.9 eV. Sorted afterwards, those with a face that is said to be made neutral by a partly filled plane, or with a warning of a field, did no better than predicting no change, and those with a gap of over 6 eV were about 1.2 eV off. The work and the dipole are unchecked. About a fifth of the library was added after this comparison: most of its magnets, ordered alloys and semimetals, every crystal of over 24 atoms, and those with Pr, Nd or a noble gas.", "properties": {"valence offset": {"bar": "missed, with a mean error in a change of 0.92 eV, against a bar of 0.35 and 1.76 for predicting no change", "least_change_taken_as_resolved": "0.95 eV"}, "conduction offset": {"bar": "missed, with a mean error in a change of 0.70 eV, against a bar of 0.35 and 1.42 for predicting no change", "least_change_taken_as_resolved": "0.95 eV"}}}, "known_limit": "Our DFT code often warns that a k-mesh, which is shifted off Γ, lacks the crystal's symmetry. For 107 bulk crystals with that warning, the HSE06 gaps were within 0.1 eV of VASP's. Its effect on the slabs is untested.", "warnings": ["Nothing tests how far the two crystals would react in time, or whether this interface could be grown. Other faces, endings or oxygen contents can give very different values."], "caution": "Some of these results are doubtful; see the notes after them.", "substrate": {"formula": "Rh2O3", "space_group": "Pbcn", "lattice_lengths_A": [7.244, 5.177, 5.38], "face": "(010)", "cells_in_the_ending": 1, "outer_planes_before_relaxing": "O₃, Rh₄ at 1.0 Å, O₃ at 1.9 Å, O₃ at 2.8 Å", "on_the_relaxed_bare_face": "each element's outermost atom lies at a depth of 0.0 Å for O and 0.9 Å for Rh", "hse06_gap_eV": 2.56, "r2scan_rvv10_gap_without_spin_orbit_coupling_eV": 0.99, "spin_orbit_coupling_included": true, "bare_ionisation_energy_eV": 7.21, "bare_electron_affinity_eV": 4.65}, "film": {"formula": "La2Hf2O7", "space_group": "Fd-3m", "lattice_lengths_A": [10.736, 10.736, 10.736], "face": "(110)", "cells_in_the_ending": 1, "outer_planes_before_relaxing": "O₂, LaHf at 0.3 Å, O₂ at 0.7 Å, La₂Hf₂O₆ at 2.2 Å (the cut goes through a plane of O₄, and leaves it partly filled, with O₂)", "on_the_relaxed_bare_face": "each element's outermost atom lies at a depth of 0.0 Å for O, 0.2 Å for La and 0.4 Å for Hf", "note": "The lattice lengths are the unstrained crystal's, and the bare levels the strained film's.", "hse06_gap_eV": 5.9, "r2scan_rvv10_gap_without_spin_orbit_coupling_eV": 4.76, "spin_orbit_coupling_included": true, "bare_ionisation_energy_eV": 6.65, "bare_electron_affinity_eV": 0.74}, "fit": "1 cell of La₂Hf₂O₇(110) on 2 of Rh₂O₃(010), with [1-10] along [100], in 77.9 Å² and 290 atoms; the film is strained by +0.2% and −4.6% in the plane and +1.7% along its normal", "values": {"valence_offset_eV": -0.31, "conduction_offset_eV": 3.03, "work_of_separation_J_per_m2": 1.4, "shortest_distance_across_A": 2.0, "interface_dipole_eV": -0.87, "alignment": "straddling (type I), with the lower conduction edge in Rh₂O₃ and the higher valence edge in Rh₂O₃"}, "standard_errors": {}, "definitions": {"valence_offset_eV": "The film's valence edge less the substrate's.", "conduction_offset_eV": "The film's conduction edge less the substrate's.", "work_of_separation_J_per_m2": "The energy to part the interface into two relaxed slabs, with the film still strained.", "shortest_distance_across_A": "The shortest distance between an atom of the substrate and one of the film.", "interface_dipole_eV": "How far joining raises the film's levels against the substrate's, from where a common vacuum level puts them."}, "search": ["the learned potential PET-MAD, with D3's dispersion, relaxed 32 placings, and has a work of separation of 1.43 J/m² for this one", "Rh₂O₃ ends, before relaxing and in one cell of its face, in O₃, Rh₄ at 1.0 Å, O₃ at 1.9 Å, O₃ at 2.8 Å", "La₂Hf₂O₇ ends, before relaxing and in one cell of its face, in O₂, LaHf at 0.3 Å, O₂ at 0.7 Å, La₂Hf₂O₆ at 2.2 Å (the cut goes through a plane of O₄, and leaves it partly filled, with O₂)"], "other_endings": [], "bonding": "shortest distance across 2.00 Å (O–Rh, the film's atom first); contacts within 1.17 times their covalent radii and 0.7 Å of both atoms' shortest: O–Rh 3.8 per nm² at 2.00–2.13 Å, Hf–O 1.3 per nm² at 2.20 Å, La–O 3.8 per nm² at 2.50–2.64 Å, La–Rh 1.3 per nm² at 2.91 Å", "structure": {"cell_A": [[0.0, 7.244, 0.0], [-10.76, 0.0, 0.0], [0.0, 0.0, 57.6]], "symbols": "O O O Rh Rh Rh Rh O O O O O O Rh Rh Rh Rh O O O O O O Rh Rh Rh Rh O O O O O O Rh Rh Rh Rh O O O O O O Rh Rh Rh Rh O O O O O O Rh Rh Rh Rh O O O O O O Rh Rh Rh Rh O O O O O O Rh Rh Rh Rh O O O O O O Rh Rh Rh Rh O O O O O O Rh Rh Rh Rh O O O O O O Rh Rh Rh Rh O O O O O O Rh Rh Rh Rh O O O O O O Rh Rh Rh Rh O O O O O O Rh Rh Rh Rh O O O O O O Rh Rh Rh Rh O O O O O O Rh Rh Rh Rh O O O O O O Rh Rh Rh Rh O O O O O O Rh Rh Rh Rh O O O O O La Hf O O La La Hf Hf O O O O O O O O O O La La Hf Hf O O O O La La Hf Hf O O O O O O O O O O La La Hf Hf O O O O La La Hf Hf O O O O O O O O O O La La Hf Hf O O O O La La Hf Hf O O O O O O O O O O La La Hf Hf O O O O La La Hf Hf O O O O O O O O La Hf O O", "substrate_atoms": 180, "positions_from_the_learned_potential_A": [[-1.35, 0.0, 7.04], [-0.67, 2.54, 7.3], [-2.02, 4.7, 7.3], [-2.53, 2.88, 8.0], [-0.16, 4.37, 8.01], [-5.31, 0.79, 7.95], [-2.77, 6.45, 7.95], [-3.3, 1.1, 8.67], [-4.77, 6.15, 8.67], [-4.04, 3.62, 9.06], [-1.35, 3.62, 9.55], [-2.12, 6.16, 9.84], [-0.57, 1.08, 9.84], [-0.15, 6.47, 10.55], [-2.54, 0.78, 10.55], [-2.86, 4.39, 10.59], [-5.21, 2.85, 10.59], [-4.77, 4.71, 11.32], [-3.3, 2.53, 11.32], [-4.03, 7.24, 11.61], [-1.34, 0.0, 12.13], [-0.61, 2.53, 12.43], [-2.08, 4.72, 12.43], [-2.53, 2.85, 13.17], [-0.16, 4.4, 13.17], [-5.22, 0.77, 13.18], [-2.85, 6.47, 13.18], [-3.3, 1.1, 13.92], [-4.77, 6.15, 13.92], [-4.04, 3.62, 14.21], [-1.34, 3.62, 14.73], [-2.08, 6.15, 15.02], [-0.61, 1.1, 15.02], [-0.16, 6.47, 15.76], [-2.53, 0.77, 15.76], [-2.85, 4.4, 15.76], [-5.22, 2.85, 15.76], [-4.77, 4.72, 16.51], [-3.3, 2.53, 16.51], [-4.04, 0.0, 16.8], [-1.34, 0.0, 17.32], [-0.61, 2.53, 17.61], [-2.08, 4.72, 17.61], [-2.53, 2.85, 18.35], [-0.16, 4.4, 18.35], [-5.22, 0.77, 18.35], [-2.85, 6.47, 18.35], [-3.3, 1.1, 19.1], [-4.77, 6.15, 19.1], [-4.04, 3.62, 19.38], [-1.34, 3.62, 19.91], [-2.08, 6.15, 20.2], [-0.61, 1.1, 20.2], [-0.16, 6.47, 20.94], [-2.53, 0.77, 20.94], [-2.85, 4.4, 20.94], [-5.22, 2.85, 20.94], [-4.77, 4.72, 21.69], [-3.3, 2.53, 21.69], [-4.04, 0.0, 21.97], [-1.34, 0.0, 22.5], [-0.61, 2.53, 22.78], [-2.08, 4.72, 22.78], [-2.53, 2.85, 23.53], [-0.16, 4.4, 23.53], [-5.22, 0.77, 23.53], [-2.85, 6.47, 23.53], [-3.3, 1.1, 24.27], [-4.77, 6.15, 24.27], [-4.04, 3.62, 24.56], [-1.34, 3.62, 25.08], [-2.05, 6.15, 25.36], [-0.57, 1.11, 25.38], [-0.15, 6.48, 26.13], [-2.49, 0.76, 26.08], [-2.84, 4.4, 26.11], [-5.23, 2.84, 26.12], [-4.78, 4.7, 26.84], [-3.25, 2.52, 26.81], [-3.96, 7.19, 27.05], [-1.34, 0.01, 27.66], [-0.56, 2.55, 28.03], [-2.06, 4.73, 27.99], [-2.53, 2.84, 28.64], [-0.12, 4.44, 28.79], [-5.29, 0.77, 28.61], [-2.88, 6.49, 28.64], [-3.38, 1.1, 29.32], [-4.8, 6.12, 29.33], [-4.01, 3.61, 29.52], [-6.73, 0.0, 7.04], [-6.05, 2.54, 7.3], [-7.4, 4.7, 7.3], [-7.91, 2.88, 8.0], [-5.54, 4.37, 8.01], [-10.69, 0.79, 7.95], [-8.15, 6.45, 7.95], [-8.68, 1.1, 8.67], [-10.15, 6.15, 8.67], [-9.42, 3.62, 9.06], [-6.73, 3.62, 9.55], [-7.5, 6.16, 9.84], [-5.95, 1.08, 9.84], [-5.53, 6.47, 10.55], [-7.92, 0.78, 10.55], [-8.24, 4.39, 10.59], [-10.59, 2.85, 10.59], [-10.15, 4.71, 11.32], [-8.68, 2.53, 11.32], [-9.41, 7.24, 11.61], [-6.72, 0.0, 12.13], [-5.99, 2.53, 12.43], [-7.46, 4.72, 12.43], [-7.91, 2.85, 13.17], [-5.54, 4.4, 13.17], [-10.6, 0.77, 13.18], [-8.23, 6.47, 13.18], [-8.68, 1.1, 13.92], [-10.15, 6.15, 13.92], [-9.42, 3.62, 14.21], [-6.73, 3.62, 14.73], [-7.46, 6.15, 15.02], [-5.99, 1.1, 15.02], [-5.54, 6.47, 15.76], [-7.91, 0.77, 15.76], [-8.23, 4.4, 15.76], [-10.6, 2.85, 15.76], [-10.15, 4.72, 16.51], [-8.68, 2.53, 16.51], [-9.42, 0.0, 16.8], [-6.73, 0.0, 17.32], [-5.99, 2.53, 17.61], [-7.46, 4.72, 17.61], [-7.91, 2.85, 18.35], [-5.54, 4.4, 18.35], [-10.6, 0.77, 18.35], [-8.23, 6.47, 18.35], [-8.68, 1.1, 19.1], [-10.15, 6.15, 19.1], [-9.42, 3.62, 19.38], [-6.73, 3.62, 19.91], [-7.46, 6.15, 20.2], [-5.99, 1.1, 20.2], [-5.54, 6.47, 20.94], [-7.91, 0.77, 20.94], [-8.23, 4.4, 20.94], [-10.6, 2.85, 20.94], [-10.15, 4.72, 21.69], [-8.68, 2.53, 21.69], [-9.42, 0.0, 21.97], [-6.73, 0.0, 22.5], [-5.99, 2.53, 22.78], [-7.46, 4.72, 22.78], [-7.91, 2.85, 23.53], [-5.54, 4.4, 23.53], [-10.6, 0.77, 23.53], [-8.23, 6.47, 23.53], [-8.68, 1.1, 24.27], [-10.15, 6.15, 24.27], [-9.41, 3.63, 24.58], [-6.74, 3.62, 25.1], [-7.49, 6.15, 25.4], [-6.01, 1.08, 25.38], [-5.55, 6.46, 26.11], [-7.94, 0.77, 26.15], [-8.25, 4.4, 26.17], [-10.6, 2.86, 26.16], [-10.19, 4.72, 26.89], [-8.71, 2.54, 26.94], [-9.43, 7.23, 27.22], [-6.8, 0.0, 27.67], [-6.05, 2.51, 27.95], [-7.53, 4.76, 28.03], [-7.97, 2.92, 28.81], [-5.57, 4.34, 28.65], [-10.62, 0.77, 28.73], [-8.28, 6.55, 28.83], [-8.78, 1.14, 29.59], [-10.17, 6.21, 29.53], [-9.46, 3.68, 29.82], [-6.94, 3.94, 50.55], [-6.95, 0.02, 50.56], [-5.46, 1.99, 50.37], [-5.83, 5.6, 50.15], [-4.32, 7.03, 49.88], [-4.32, 4.18, 49.88], [-8.35, 0.22, 48.55], [-8.34, 3.75, 48.53], [-2.99, 0.09, 48.38], [-2.98, 3.88, 48.38], [-6.64, 1.98, 48.47], [-9.56, 5.6, 48.41], [-1.99, 5.6, 48.6], [-3.0, 1.98, 49.0], [-6.53, 5.6, 48.34], [-9.94, 1.98, 48.42], [-4.29, 7.17, 46.88], [-1.59, 0.45, 46.86], [-1.59, 3.52, 46.85], [-4.29, 4.04, 46.88], [-0.18, 5.61, 46.6], [-5.79, 1.98, 46.38], [-5.65, 5.6, 46.45], [-0.2, 1.98, 46.6], [-6.96, 4.11, 46.12], [-9.63, 3.46, 46.12], [-9.63, 0.5, 46.12], [-6.96, 7.09, 46.11], [-2.93, 3.79, 44.57], [-2.93, 0.17, 44.57], [-8.31, 3.79, 44.57], [-8.31, 0.17, 44.57], [-1.54, 5.6, 44.57], [-4.32, 1.98, 44.57], [-7.38, 1.98, 44.57], [-9.23, 5.6, 44.57], [-1.08, 1.98, 44.57], [-4.78, 5.6, 44.57], [-9.63, 3.48, 42.98], [-6.98, 4.11, 42.99], [-6.99, 7.1, 42.98], [-9.63, 0.49, 42.98], [-5.62, 1.98, 42.64], [-0.24, 5.6, 42.64], [-0.24, 1.98, 42.64], [-5.62, 5.6, 42.64], [-1.6, 0.48, 42.3], [-4.25, 7.1, 42.3], [-4.25, 4.11, 42.3], [-1.61, 3.48, 42.3], [-8.31, 0.17, 40.71], [-8.31, 3.79, 40.71], [-2.93, 0.17, 40.71], [-2.93, 3.8, 40.71], [-6.92, 1.98, 40.71], [-9.7, 5.6, 40.71], [-2.0, 5.6, 40.71], [-3.85, 1.98, 40.71], [-6.46, 5.6, 40.71], [-10.16, 1.98, 40.71], [-4.25, 7.1, 39.13], [-1.6, 0.49, 39.13], [-1.61, 3.48, 39.12], [-4.25, 4.11, 39.12], [-0.24, 5.6, 38.78], [-5.62, 1.98, 38.78], [-5.62, 5.6, 38.78], [-0.24, 1.98, 38.78], [-6.98, 4.1, 38.44], [-9.63, 3.48, 38.44], [-9.63, 0.49, 38.44], [-6.99, 7.1, 38.44], [-2.9, 3.77, 36.85], [-2.89, 0.19, 36.82], [-8.33, 3.81, 36.86], [-8.33, 0.16, 36.85], [-1.51, 5.6, 36.84], [-4.4, 1.97, 36.82], [-7.43, 1.98, 36.88], [-9.26, 5.61, 36.88], [-1.05, 1.95, 36.85], [-4.73, 5.62, 36.85], [-9.61, 3.44, 35.34], [-6.89, 4.14, 35.44], [-6.87, 7.08, 35.46], [-9.56, 0.49, 35.24], [-5.96, 2.0, 34.93], [-0.04, 5.58, 34.85], [-0.11, 1.97, 34.79], [-5.66, 5.6, 34.92], [-1.51, 0.41, 34.62], [-4.22, 7.2, 34.6], [-4.2, 4.0, 34.69], [-1.51, 3.53, 34.67], [-8.56, 0.21, 32.34], [-8.6, 3.74, 32.09], [-2.89, 0.1, 33.15], [-2.88, 3.86, 33.21], [-6.94, 1.96, 32.75], [-9.59, 5.54, 32.92], [-1.99, 5.59, 32.8], [-2.85, 1.99, 32.46], [-6.59, 5.65, 33.03], [-10.08, 2.02, 32.89], [-4.44, 7.08, 31.85], [-4.51, 4.12, 32.04], [-5.02, 2.03, 31.1], [-5.62, 5.58, 31.26], [-6.66, 3.7, 30.32], [-7.4, 6.33, 30.59]], "relaxed_positions_A": [[-1.35, 0.0, 7.04], [-0.67, 2.54, 7.3], [-2.02, 4.7, 7.3], [-2.53, 2.88, 8.0], [-0.16, 4.37, 8.01], [-5.31, 0.79, 7.95], [-2.77, 6.45, 7.95], [-3.3, 1.1, 8.67], [-4.77, 6.15, 8.67], [-4.04, 3.62, 9.06], [-1.35, 3.62, 9.55], [-2.12, 6.16, 9.84], [-0.57, 1.08, 9.84], [-0.15, 6.47, 10.55], [-2.54, 0.78, 10.55], [-2.86, 4.39, 10.59], [-5.21, 2.85, 10.59], [-4.77, 4.71, 11.32], [-3.3, 2.53, 11.32], [-4.03, 7.24, 11.61], [-1.34, 0.0, 12.13], [-0.61, 2.53, 12.43], [-2.08, 4.72, 12.43], [-2.53, 2.85, 13.17], [-0.16, 4.4, 13.17], [-5.22, 0.77, 13.18], [-2.85, 6.47, 13.18], [-3.3, 1.1, 13.92], [-4.77, 6.15, 13.92], [-4.04, 3.62, 14.21], [-1.34, 3.62, 14.73], [-2.08, 6.15, 15.02], [-0.61, 1.1, 15.02], [-0.16, 6.47, 15.76], [-2.53, 0.77, 15.76], [-2.85, 4.4, 15.76], [-5.22, 2.85, 15.76], [-4.77, 4.72, 16.51], [-3.3, 2.53, 16.51], [-4.04, 0.0, 16.8], [-1.34, 0.0, 17.32], [-0.61, 2.53, 17.61], [-2.08, 4.72, 17.61], [-2.53, 2.85, 18.35], [-0.16, 4.4, 18.35], [-5.22, 0.77, 18.35], [-2.85, 6.47, 18.35], [-3.3, 1.1, 19.1], [-4.77, 6.15, 19.1], [-4.04, 3.62, 19.38], [-1.34, 3.62, 19.91], [-2.08, 6.15, 20.2], [-0.61, 1.1, 20.2], [-0.16, 6.47, 20.94], [-2.53, 0.77, 20.94], [-2.85, 4.4, 20.94], [-5.22, 2.85, 20.94], [-4.77, 4.72, 21.69], [-3.3, 2.53, 21.69], [-4.04, 0.0, 21.97], [-1.34, 0.0, 22.5], [-0.61, 2.53, 22.78], [-2.08, 4.72, 22.78], [-2.53, 2.85, 23.53], [-0.16, 4.4, 23.53], [-5.22, 0.77, 23.53], [-2.85, 6.47, 23.53], [-3.3, 1.1, 24.27], [-4.77, 6.15, 24.27], [-4.04, 3.62, 24.55], [-1.33, 3.62, 25.08], [-2.06, 6.14, 25.36], [-0.59, 1.1, 25.37], [-0.16, 6.48, 26.13], [-2.5, 0.76, 26.09], [-2.83, 4.39, 26.1], [-5.23, 2.84, 26.1], [-4.78, 4.69, 26.82], [-3.24, 2.51, 26.8], [-3.99, 7.2, 27.09], [-1.34, 0.01, 27.65], [-0.56, 2.54, 27.99], [-2.04, 4.73, 27.94], [-2.54, 2.83, 28.62], [-0.07, 4.46, 28.75], [-5.29, 0.73, 28.57], [-2.87, 6.48, 28.63], [-3.38, 1.09, 29.31], [-4.8, 6.1, 29.33], [-4.0, 3.58, 29.5], [-6.73, 0.0, 7.04], [-6.05, 2.54, 7.3], [-7.4, 4.7, 7.3], [-7.91, 2.88, 8.0], [-5.54, 4.37, 8.01], [-10.69, 0.79, 7.95], [-8.15, 6.45, 7.95], [-8.68, 1.1, 8.67], [-10.15, 6.15, 8.67], [-9.42, 3.62, 9.06], [-6.73, 3.62, 9.55], [-7.5, 6.16, 9.84], [-5.95, 1.08, 9.84], [-5.53, 6.47, 10.55], [-7.92, 0.78, 10.55], [-8.24, 4.39, 10.59], [-10.59, 2.85, 10.59], [-10.15, 4.71, 11.32], [-8.68, 2.53, 11.32], [-9.41, 7.24, 11.61], [-6.72, 0.0, 12.13], [-5.99, 2.53, 12.43], [-7.46, 4.72, 12.43], [-7.91, 2.85, 13.17], [-5.54, 4.4, 13.17], [-10.6, 0.77, 13.18], [-8.23, 6.47, 13.18], [-8.68, 1.1, 13.92], [-10.15, 6.15, 13.92], [-9.42, 3.62, 14.21], [-6.73, 3.62, 14.73], [-7.46, 6.15, 15.02], [-5.99, 1.1, 15.02], [-5.54, 6.47, 15.76], [-7.91, 0.77, 15.76], [-8.23, 4.4, 15.76], [-10.6, 2.85, 15.76], [-10.15, 4.72, 16.51], [-8.68, 2.53, 16.51], [-9.42, 0.0, 16.8], [-6.73, 0.0, 17.32], [-5.99, 2.53, 17.61], [-7.46, 4.72, 17.61], [-7.91, 2.85, 18.35], [-5.54, 4.4, 18.35], [-10.6, 0.77, 18.35], [-8.23, 6.47, 18.35], [-8.68, 1.1, 19.1], [-10.15, 6.15, 19.1], [-9.42, 3.62, 19.38], [-6.73, 3.62, 19.91], [-7.46, 6.15, 20.2], [-5.99, 1.1, 20.2], [-5.54, 6.47, 20.94], [-7.91, 0.77, 20.94], [-8.23, 4.4, 20.94], [-10.6, 2.85, 20.94], [-10.15, 4.72, 21.69], [-8.68, 2.53, 21.69], [-9.42, 0.0, 21.97], [-6.73, 0.0, 22.5], [-5.99, 2.53, 22.78], [-7.46, 4.72, 22.78], [-7.91, 2.85, 23.53], [-5.54, 4.4, 23.53], [-10.6, 0.77, 23.53], [-8.23, 6.47, 23.53], [-8.68, 1.1, 24.27], [-10.15, 6.15, 24.27], [-9.41, 3.63, 24.57], [-6.74, 3.63, 25.1], [-7.48, 6.15, 25.39], [-6.02, 1.08, 25.37], [-5.56, 6.45, 26.11], [-7.94, 0.77, 26.15], [-8.24, 4.4, 26.17], [-10.59, 2.86, 26.14], [-10.18, 4.72, 26.87], [-8.7, 2.54, 26.92], [-9.43, 7.23, 27.2], [-6.81, -0.02, 27.66], [-6.05, 2.5, 27.92], [-7.5, 4.75, 28.04], [-7.96, 2.9, 28.8], [-5.54, 4.33, 28.65], [-10.57, 0.78, 28.69], [-8.25, 6.56, 28.89], [-8.78, 1.16, 29.53], [-10.14, 6.21, 29.49], [-9.42, 3.72, 29.78], [-6.92, 3.92, 50.62], [-6.92, 0.0, 50.63], [-5.43, 1.97, 50.43], [-5.81, 5.58, 50.21], [-4.3, 7.01, 49.95], [-4.3, 4.16, 49.95], [-8.33, 0.2, 48.62], [-8.32, 3.73, 48.6], [-2.96, 0.07, 48.45], [-2.96, 3.86, 48.45], [-6.61, 1.96, 48.54], [-9.54, 5.58, 48.48], [-1.97, 5.58, 48.67], [-2.98, 1.96, 49.07], [-6.5, 5.58, 48.4], [-9.91, 1.96, 48.48], [-4.26, 7.15, 46.95], [-1.57, 0.43, 46.92], [-1.57, 3.5, 46.92], [-4.26, 4.02, 46.95], [-0.16, 5.59, 46.66], [-5.76, 1.96, 46.44], [-5.62, 5.58, 46.52], [-0.18, 1.96, 46.67], [-6.93, 4.09, 46.18], [-9.6, 3.44, 46.19], [-9.6, 0.48, 46.19], [-6.93, 7.07, 46.18], [-2.9, 3.77, 44.64], [-2.9, 0.15, 44.64], [-8.28, 3.77, 44.64], [-8.28, 0.15, 44.64], [-1.51, 5.58, 44.64], [-4.29, 1.96, 44.64], [-7.36, 1.96, 44.64], [-9.2, 5.58, 44.64], [-1.05, 1.96, 44.64], [-4.75, 5.58, 44.64], [-9.61, 3.46, 43.05], [-6.96, 4.09, 43.05], [-6.96, 7.08, 43.05], [-9.6, 0.47, 43.05], [-5.59, 1.96, 42.71], [-0.21, 5.58, 42.71], [-0.21, 1.96, 42.71], [-5.59, 5.58, 42.71], [-1.58, 0.46, 42.37], [-4.23, 7.08, 42.37], [-4.22, 4.09, 42.37], [-1.58, 3.46, 42.37], [-8.28, 0.15, 40.78], [-8.28, 3.77, 40.78], [-2.9, 0.15, 40.78], [-2.9, 3.78, 40.78], [-6.89, 1.96, 40.78], [-9.67, 5.58, 40.78], [-1.98, 5.58, 40.78], [-3.82, 1.96, 40.78], [-6.43, 5.58, 40.78], [-10.13, 1.96, 40.78], [-4.23, 7.08, 39.19], [-1.58, 0.47, 39.2], [-1.58, 3.46, 39.19], [-4.22, 4.09, 39.19], [-0.21, 5.58, 38.85], [-5.59, 1.96, 38.85], [-5.59, 5.58, 38.85], [-0.21, 1.96, 38.85], [-6.96, 4.08, 38.51], [-9.61, 3.46, 38.51], [-9.6, 0.47, 38.51], [-6.96, 7.08, 38.51], [-2.87, 3.75, 36.95], [-2.86, 0.18, 36.92], [-8.31, 3.78, 36.95], [-8.3, 0.14, 36.93], [-1.49, 5.57, 36.89], [-4.36, 1.97, 36.87], [-7.39, 1.95, 36.92], [-9.23, 5.59, 36.93], [-1.03, 1.93, 36.9], [-4.73, 5.63, 36.9], [-9.62, 3.38, 35.45], [-6.86, 4.17, 35.54], [-6.95, 7.1, 35.32], [-9.56, 0.43, 35.29], [-5.88, 2.05, 35.04], [-0.06, 5.51, 34.94], [-0.1, 1.93, 34.87], [-5.62, 5.61, 35.01], [-1.51, 0.38, 34.67], [-4.23, 7.22, 34.65], [-4.21, 4.02, 34.7], [-1.51, 3.48, 34.69], [-8.32, 0.1, 32.96], [-8.58, 3.65, 32.15], [-2.88, 0.08, 33.22], [-2.87, 3.84, 33.25], [-6.81, 2.0, 32.81], [-9.54, 5.44, 33.02], [-1.99, 5.57, 32.85], [-2.85, 1.96, 32.5], [-6.53, 5.53, 33.08], [-9.96, 1.95, 33.01], [-4.43, 7.05, 31.88], [-4.43, 4.1, 31.97], [-5.0, 2.01, 31.17], [-5.62, 5.57, 31.3], [-6.65, 3.68, 30.29], [-7.36, 6.43, 30.68]], "largest_force_eV_per_A": 0.039}, "notes_on_the_results": {"warnings": ["Alone, the slab of Rh₂O₃ has states deep in its gap, as a face that isn't fully reconstructed does. Its bare levels, the dipole and the work may therefore be far from a real surface's, and so may the line-up where the crystals hardly bond.", "In the slab of La₂Hf₂O₇, the elements' potentials have shifted from the bulk's by amounts that differ by 0.30 eV, and their mean places its edges.", "La₂Hf₂O₇'s bare levels, and so the dipole, are those of its partly filled plane, and may be far from a real surface's. So may the line-up, where the crystals hardly bond.", "The joined cell has next to no gap in r²SCAN, so the offsets depend on how the states there are filled."]}, "run_times": ["structure search with the learned potential PET-MAD and D3 (290 atoms): 1,013 s on 16 vCPUs (AMD EPYC).", "r²SCAN+rVV10 potentials and edges of a bulk crystal in our DFT code, 2 runs (20 to 22 atoms): 9 to 10 s each on 16 vCPUs (AMD EPYC).", "HSE06 band edges of a bulk crystal in our DFT code, 2 runs (20 to 22 atoms): 6 to 20 s each on 60 vCPUs (AMD EPYC).", "r²SCAN+rVV10 relaxation of a slab in our DFT code, 3 runs (110 to 290 atoms): 179 to 2,954 s each on 16 vCPUs (AMD EPYC, Intel Xeon).", "r²SCAN+rVV10 single point of a slab in our DFT code (290 atoms): 464 s on 60 vCPUs (Intel Xeon).", "r²SCAN+rVV10 single point of a slab in our DFT code, 2 runs (110 to 180 atoms): 111 to 166 s each on 16 vCPUs (Intel Xeon)."]}